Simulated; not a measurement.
{"formula": "KTlBeF6", "space_group": "P2_1/m", "property": "orbital make-up of the electronic states", "method": {"name": "r²SCAN, with Löwdin's projections of the states", "program": "our DFT code", "known_error": "In our tests on 61 crystals, our DFT code and VASP agreed within 0.05 eV on a centre and 1 point on a share nine times in ten, but another choice of orbitals often changes a share by 10 to 60% of itself, and typically moves a centre by 0.1 eV, or by 0.3 for an early metal's d and 0.7 for a metal's p."}, "notes": ["Our DFT code projects the states on free atoms' orbitals, made orthogonal by Löwdin's method, and our own script averages over energy, so counts and shares are approximate.", "A shell's centre is the mean energy of the middle 80% of its filled states, over all its element's atoms, and its marks are the means around their 10% and 90% points. Its count includes its share of the bonds, so a formally empty shell has one too.", "What a shell has below the lowest energy that is counted, as in the 2s bands of N, O and F, is left out, so its count can be short.", "Energies are from the valence-band top, and states are counted down to −12 eV, or −17 for K 3p and Tl 6s. A shell may have gaps between its marks, so its centre is a mean and needn't be a level. Weight in a distant band can pull a mark far out, and the centre too.", "The shares of the highest filled and the lowest empty state are means over any states that are degenerate with them. Those within 0.3 eV can differ, since a flatter band nearby can outweigh that state.", "The rest of the states lies in shells that aren't named, such as most elements' outer s, or in no orbital, as between the atoms. Most metals' empty p shells aren't projected on, so their neighbours' counts and shares take in part of that weight.", "These states are calculated without spin–orbit coupling, which would split Tl 6p.", "The remaining notes are on the crystal's structure and ground state.", "The gap of a halide in r²SCAN is typically 25 to 35% too narrow, by our tests."], "structure": {"cell": {"a": 6.363, "b": 5.773, "c": 6.782, "beta": 112.68}, "sites": [["K", "2e", 0.064, 0.25, 0.2096], ["Tl", "2e", 0.3883, 0.25, 0.8231], ["Be", "2e", 0.7612, 0.25, 0.5352], ["F", "2e", 0.5353, 0.25, 0.5657], ["F", "2e", 0.9712, 0.25, 0.7485], ["F", "4f", 0.222, 0.5345, 0.5978], ["F", "4f", 0.3192, 0.0008, 0.0431]], "relaxed_in": "r²SCAN", "starting_structure": "a guess, made by putting other elements into another crystal's structure, and relaxing or resizing it with learned potentials"}, "values": {"filled_shells": {"K 3p": {"electrons_per_atom": 6.0, "centre_eV": -8.94, "lower_mark_eV": -9.0, "upper_mark_eV": -8.8}, "Tl 6s": {"electrons_per_atom": 0.6, "centre_eV": -4.6, "lower_mark_eV": -5.2, "upper_mark_eV": -2.9}, "Tl 6p": {"electrons_per_atom": 0.5, "centre_eV": -2.52, "lower_mark_eV": -3.7, "upper_mark_eV": -1.3}, "F 2p": {"electrons_per_atom": 5.6, "centre_eV": -1.28, "lower_mark_eV": -3.5, "upper_mark_eV": -0.2}}, "shares_within_0.3_eV_of_the_valence_band_top_percent": {"F 2p": 98, "the rest": 2}, "shares_within_0.3_eV_of_the_conduction_band_bottom_percent": {"Tl 6s": 51, "F 2p": 26, "Tl 6p": 1, "the rest": 22}, "shares_of_the_highest_filled_state_percent": {"F 2p": 98, "the rest": 2}, "shares_of_the_lowest_empty_state_percent": {"Tl 6s": 49, "F 2p": 23, "the rest": 28}}, "ground_state": {"method": "r²SCAN", "program": "our DFT code", "energy_above_hull_meV_per_atom": 0, "magnetic_order": "none"}, "notes_on_the_results": {"notes": ["The highest energy at which K 3p holds most of the states is −8.85 eV, and the next band begins 0.40 eV above that."]}, "run_times": {"this_property": ["Our DFT code, r²SCAN single point with density of states (18 atoms, 100 k-points, 900-point k-mesh for the density of states): 66 s on 16 vCPUs (Intel Xeon)."]}}